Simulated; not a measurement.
{"series": "Thermal ALD from Ti(C6H6)2 and Al(C2H5)3", "what_changes": "the film or its face", "about": "These values are gathered from the members' own records, and the series may have further members that aren't given here. A pair of members is compared in the methods that have both. The methods disagree on it if two put it in opposite orders, each by more than any stated margin, and it's otherwise too close to tell if one is within that margin. Signs are counted likewise. A percentage is null where the mean size is within the margin. Agreement between methods doesn't show that they're right.", "quantities": [{"quantity": "the lowest temperature at which one dose of the precursor by itself leaves a C atom a nm² in broken ligands, in K", "methods_and_checks": ["Our own mean-field simulations of thermal ALD on one face of the film, every 25 °C from 50 to 650 °C, with rate constants from plane-wave DFT: rev-vdW-DF2's structures and vibrations, and each functional's single points. Doses are 10 Pa of the precursor for 2 s and 100 Pa of each co-reactant for 10 s. optB88-vdW is close kin to rev-vdW-DF2, and RPBE has no dispersion, which can give a molecule a false barrier to landing. The model has only the film's own surface and buries free carbon only where a quantity says so, so it can miss the decomposition that ends a real window. It assumes that by-products never return, so that an uphill cycle can run, that a dose of Si or B limits itself, and that just one layer of a compound film can react in a cycle, and mixes freely. It also assumes that H and a co-reactant's own species don't crowd the precursor's, though in DFT's layers they do. Many windows rest on that, so a note gives rev-vdW-DF2's value with shared crowding where it differs. Each cycle has its own list of steps, whose choice can change a carbon-bearing precursor's growth hundreds of times, and decide whether there is any. A full layer can jam, since a step's products need their whole size in it, which can give a false lack of growth. Growth can be very sensitive to those sizes: making one residue 7% smaller cut one cycle's a hundredfold, and giving fragments that differ only in H their own sizes, in place of one, moved some onsets by over 200 K, in several functionals alike. Growth counts as the film's where it's near its composition, the precursor doesn't go on depositing with its residues, and no one foreign solid stays favoured, with over one atom a nm² of its foreign elements on the face, through all the doses (in unlimited growth, the precursor's) of the last cycle, or of most of the last ones where they swing. One usually is after some dose, so a real film may be impure. Growth doesn't count as self-limited where a longer dose of the precursor, or of a co-reactant with Al or Zn, was found to raise the deposit steeply, to several layers. All four functionals put every checked deposition from a halide, a carbonyl or RuO4 too far uphill, by about half of its enthalpy's mean size, so a lack of growth, or etching, may be false even where they agree. This model missed our pass mark against published processes (70% of each outcome right, and temperatures within 50 K, better than guessing their median and 75% in order). So did an earlier version, whose cases guided its changes. It ran at its own doses, on flat faces, and is fitted to no case, but wasn't built blind to any. Growth counted, self-limited or not, at any temperature that the paper tried, unless one foreign solid stayed favoured. The figures are rev-vdW-DF2's. Its new cases are too few for a pass. Of 6 processes that grew the metal, it grew it in 3, but all of those are just old cases with one more dose. In 6 that grew an oxide or a nitride, it grew no metal, but nothing else either. For 7 precursors, its temperatures of decomposition were a mean 219 K from the published ones (42% of the absolute temperature; +162 K with its sign), or 120 K (23%; +40 K) if their carbon can become graphite, against 85 K for guessing their median. Many of the published ones are only upper bounds, and one is disputed. On the old cases, which are no test of the changes, it grew the metal in 19 of the 24 that did (RPBE in 4, and rev-vdW-DF2 in 2 if every adsorbate crowds every other), and wrongly in 3 of the 11 that didn't. It was off by 78 K (16%; +58 K) in 18 lowest reported temperatures of growth, against 47 K for guessing, and by 267 K (50%; +255 K) in 8 of decomposition, or 126 K (24%; +37 K) with graphite, against 86 K. Temperatures outside 50 to 650 °C count as those ends, and without graphite 9 of the 15 precursors didn't decompose below 650 °C. Most of the processes that grew the metal burn the ligands of Ru, Rh or Ir, and none confirms the model's growth from a chloride, or of a silicide or an aluminide. The model also missed our pass mark on published processes for Co, Cu, Ni, Pt, W and four nitrides, with no silicide or aluminide among them. They were listed beforehand, but the model was then changed after runs on closely related cycles, and a few weren't calculated. In rev-vdW-DF2 it grew the metal in 13 of 15 that did (7 if every adsorbate crowds every other, and 4 in RPBE), though two of those were only a Cu precursor's own decomposition. The count stayed at 13 until more of nitrogen's steps were added, which made it 14, but that came after these results had been seen, so the gain is no test. It grew the metal in just 2 of 12 more that had been set aside as poorer tests. It grew a conducting nitride in 2 of 10 that did, and only from 450 °C. Of 28 that gave an oxide, another nitride or nothing, it wrongly grew the conductor in 11 (4 with that crowding), and nothing in 14. With O₂ or O₃ as the only co-reactant, all 12 processes of Co, Cu, Ni and W really gave oxides, but it gave the metal in 7. It was off by a mean 122 K (23% of the absolute temperature; +89 K with its sign) in 11 lowest reported temperatures of growth, most of all on the nitrides, against 79 K for guessing their median. In 11 temperatures of decomposition, many only bounds and none on Cu or Ni, it was off by 264 K (51%; +264 K), or 135 K (26%; +84 K) with graphite, against 66 K. Those figures count as 650 °C the 2 that didn't grow below that, and the 7 that didn't decompose (1 with graphite)."], "members": [{"member": "Al₃Ti(110)", "note": "None up to 923 K in RPBE. Perhaps lower in rev-vdW-DF2, r²SCAN+rVV10 and optB88-vdW. The precursor's carbon has no sink in the model's main runs, so any that stays shuts the face, and limits the growth by assumption. A lack of deposition by the precursor alone, or a window's upper end, is therefore no sign that it's stable. Only bare C atoms and chains become graphite, so any other fragments can jam the face, and delay that by over 100 K. Near or below the simulated amounts of C*, DFT's layers rebuild the face or react, so their saturation is unsure, and a real face may go on reacting.", "rev-vdW-DF2": 323.0, "r²SCAN+rVV10": 323.0, "optB88-vdW": 323.0}, {"member": "γ-TiAl(110)", "note": "None up to 923 K in RPBE. Perhaps lower in rev-vdW-DF2, r²SCAN+rVV10 and optB88-vdW. The precursor's carbon has no sink in the model's main runs, so any that stays shuts the face, and limits the growth by assumption. A lack of deposition by the precursor alone, or a window's upper end, is therefore no sign that it's stable. In the other limit, if its carbon can also become graphite with no barrier, which may be too easy, the precursor alone first goes on depositing at 325 °C in rev-vdW-DF2. Only bare C atoms and chains become graphite, so any other fragments can jam the face, and delay that by over 100 K. Near or below the simulated amounts of C*, DFT's layers rebuild the face or react, so their saturation is unsure, and a real face may go on reacting.", "rev-vdW-DF2": 323.0, "r²SCAN+rVV10": 323.0, "optB88-vdW": 323.0}], "agreement": {"margin": 25.0, "all methods": {"on_each_member's_sign": {"agree": 2, "disagree": 0}, "on_each_pair's_order": {"agree": 0, "disagree": 0, "too_close_to_tell": 1}}, "r²SCAN+rVV10 against rev-vdW-DF2": {"on_each_member's_sign": {"agree": 2, "disagree": 0}, "on_each_pair's_order": {"agree": 0, "disagree": 0, "too_close_to_tell": 1}, "mean_difference": 0.0, "mean_absolute_difference_as_percent_of_the_mean_size": 0.0, "mean_absolute_difference_in_changes_between_members_as_percent_of_their_mean_size": null}, "optB88-vdW against rev-vdW-DF2": {"on_each_member's_sign": {"agree": 2, "disagree": 0}, "on_each_pair's_order": {"agree": 0, "disagree": 0, "too_close_to_tell": 1}, "mean_difference": 0.0, "mean_absolute_difference_as_percent_of_the_mean_size": 0.0, "mean_absolute_difference_in_changes_between_members_as_percent_of_their_mean_size": null}}}, {"quantity": "the lowest temperature at which the precursor by itself goes on depositing if its carbon can also become graphite with no barrier, in K", "methods_and_checks": ["Our own mean-field simulations of thermal ALD on one face of the film, every 25 °C from 50 to 650 °C, with rate constants from plane-wave DFT: rev-vdW-DF2's structures and vibrations, and each functional's single points. Doses are 10 Pa of the precursor for 2 s and 100 Pa of each co-reactant for 10 s. optB88-vdW is close kin to rev-vdW-DF2, and RPBE has no dispersion, which can give a molecule a false barrier to landing. The model has only the film's own surface and buries free carbon only where a quantity says so, so it can miss the decomposition that ends a real window. It assumes that by-products never return, so that an uphill cycle can run, that a dose of Si or B limits itself, and that just one layer of a compound film can react in a cycle, and mixes freely. It also assumes that H and a co-reactant's own species don't crowd the precursor's, though in DFT's layers they do. Many windows rest on that, so a note gives rev-vdW-DF2's value with shared crowding where it differs. Each cycle has its own list of steps, whose choice can change a carbon-bearing precursor's growth hundreds of times, and decide whether there is any. A full layer can jam, since a step's products need their whole size in it, which can give a false lack of growth. Growth can be very sensitive to those sizes: making one residue 7% smaller cut one cycle's a hundredfold, and giving fragments that differ only in H their own sizes, in place of one, moved some onsets by over 200 K, in several functionals alike. Growth counts as the film's where it's near its composition, the precursor doesn't go on depositing with its residues, and no one foreign solid stays favoured, with over one atom a nm² of its foreign elements on the face, through all the doses (in unlimited growth, the precursor's) of the last cycle, or of most of the last ones where they swing. One usually is after some dose, so a real film may be impure. Growth doesn't count as self-limited where a longer dose of the precursor, or of a co-reactant with Al or Zn, was found to raise the deposit steeply, to several layers. All four functionals put every checked deposition from a halide, a carbonyl or RuO4 too far uphill, by about half of its enthalpy's mean size, so a lack of growth, or etching, may be false even where they agree. This model missed our pass mark against published processes (70% of each outcome right, and temperatures within 50 K, better than guessing their median and 75% in order). So did an earlier version, whose cases guided its changes. It ran at its own doses, on flat faces, and is fitted to no case, but wasn't built blind to any. Growth counted, self-limited or not, at any temperature that the paper tried, unless one foreign solid stayed favoured. The figures are rev-vdW-DF2's. Its new cases are too few for a pass. Of 6 processes that grew the metal, it grew it in 3, but all of those are just old cases with one more dose. In 6 that grew an oxide or a nitride, it grew no metal, but nothing else either. For 7 precursors, its temperatures of decomposition were a mean 219 K from the published ones (42% of the absolute temperature; +162 K with its sign), or 120 K (23%; +40 K) if their carbon can become graphite, against 85 K for guessing their median. Many of the published ones are only upper bounds, and one is disputed. On the old cases, which are no test of the changes, it grew the metal in 19 of the 24 that did (RPBE in 4, and rev-vdW-DF2 in 2 if every adsorbate crowds every other), and wrongly in 3 of the 11 that didn't. It was off by 78 K (16%; +58 K) in 18 lowest reported temperatures of growth, against 47 K for guessing, and by 267 K (50%; +255 K) in 8 of decomposition, or 126 K (24%; +37 K) with graphite, against 86 K. Temperatures outside 50 to 650 °C count as those ends, and without graphite 9 of the 15 precursors didn't decompose below 650 °C. Most of the processes that grew the metal burn the ligands of Ru, Rh or Ir, and none confirms the model's growth from a chloride, or of a silicide or an aluminide. The model also missed our pass mark on published processes for Co, Cu, Ni, Pt, W and four nitrides, with no silicide or aluminide among them. They were listed beforehand, but the model was then changed after runs on closely related cycles, and a few weren't calculated. In rev-vdW-DF2 it grew the metal in 13 of 15 that did (7 if every adsorbate crowds every other, and 4 in RPBE), though two of those were only a Cu precursor's own decomposition. The count stayed at 13 until more of nitrogen's steps were added, which made it 14, but that came after these results had been seen, so the gain is no test. It grew the metal in just 2 of 12 more that had been set aside as poorer tests. It grew a conducting nitride in 2 of 10 that did, and only from 450 °C. Of 28 that gave an oxide, another nitride or nothing, it wrongly grew the conductor in 11 (4 with that crowding), and nothing in 14. With O₂ or O₃ as the only co-reactant, all 12 processes of Co, Cu, Ni and W really gave oxides, but it gave the metal in 7. It was off by a mean 122 K (23% of the absolute temperature; +89 K with its sign) in 11 lowest reported temperatures of growth, most of all on the nitrides, against 79 K for guessing their median. In 11 temperatures of decomposition, many only bounds and none on Cu or Ni, it was off by 264 K (51%; +264 K), or 135 K (26%; +84 K) with graphite, against 66 K. Those figures count as 650 °C the 2 that didn't grow below that, and the 7 that didn't decompose (1 with graphite)."], "members": [{"member": "Al₃Ti(110)", "note": "No temperature can be given in RPBE. The precursor's carbon has no sink in the model's main runs, so any that stays shuts the face, and limits the growth by assumption. A lack of deposition by the precursor alone, or a window's upper end, is therefore no sign that it's stable. Only bare C atoms and chains become graphite, so any other fragments can jam the face, and delay that by over 100 K. Near or below the simulated amounts of C*, DFT's layers rebuild the face or react, so their saturation is unsure, and a real face may go on reacting."}, {"member": "γ-TiAl(110)", "note": "No temperature can be given in RPBE. The precursor's carbon has no sink in the model's main runs, so any that stays shuts the face, and limits the growth by assumption. A lack of deposition by the precursor alone, or a window's upper end, is therefore no sign that it's stable. In the other limit, if its carbon can also become graphite with no barrier, which may be too easy, the precursor alone first goes on depositing at 325 °C in rev-vdW-DF2. Only bare C atoms and chains become graphite, so any other fragments can jam the face, and delay that by over 100 K. Near or below the simulated amounts of C*, DFT's layers rebuild the face or react, so their saturation is unsure, and a real face may go on reacting.", "rev-vdW-DF2": 598.0, "optB88-vdW": 598.0}]}, {"quantity": "the width of the film's window of self-limited growth up to 400 °C, in K (25 for each temperature in it)", "methods_and_checks": ["Our own mean-field simulations of thermal ALD on one face of the film, every 25 °C from 50 to 650 °C, with rate constants from plane-wave DFT: rev-vdW-DF2's structures and vibrations, and each functional's single points. Doses are 10 Pa of the precursor for 2 s and 100 Pa of each co-reactant for 10 s. optB88-vdW is close kin to rev-vdW-DF2, and RPBE has no dispersion, which can give a molecule a false barrier to landing. The model has only the film's own surface and buries free carbon only where a quantity says so, so it can miss the decomposition that ends a real window. It assumes that by-products never return, so that an uphill cycle can run, that a dose of Si or B limits itself, and that just one layer of a compound film can react in a cycle, and mixes freely. It also assumes that H and a co-reactant's own species don't crowd the precursor's, though in DFT's layers they do. Many windows rest on that, so a note gives rev-vdW-DF2's value with shared crowding where it differs. Each cycle has its own list of steps, whose choice can change a carbon-bearing precursor's growth hundreds of times, and decide whether there is any. A full layer can jam, since a step's products need their whole size in it, which can give a false lack of growth. Growth can be very sensitive to those sizes: making one residue 7% smaller cut one cycle's a hundredfold, and giving fragments that differ only in H their own sizes, in place of one, moved some onsets by over 200 K, in several functionals alike. Growth counts as the film's where it's near its composition, the precursor doesn't go on depositing with its residues, and no one foreign solid stays favoured, with over one atom a nm² of its foreign elements on the face, through all the doses (in unlimited growth, the precursor's) of the last cycle, or of most of the last ones where they swing. One usually is after some dose, so a real film may be impure. Growth doesn't count as self-limited where a longer dose of the precursor, or of a co-reactant with Al or Zn, was found to raise the deposit steeply, to several layers. All four functionals put every checked deposition from a halide, a carbonyl or RuO4 too far uphill, by about half of its enthalpy's mean size, so a lack of growth, or etching, may be false even where they agree. This model missed our pass mark against published processes (70% of each outcome right, and temperatures within 50 K, better than guessing their median and 75% in order). So did an earlier version, whose cases guided its changes. It ran at its own doses, on flat faces, and is fitted to no case, but wasn't built blind to any. Growth counted, self-limited or not, at any temperature that the paper tried, unless one foreign solid stayed favoured. The figures are rev-vdW-DF2's. Its new cases are too few for a pass. Of 6 processes that grew the metal, it grew it in 3, but all of those are just old cases with one more dose. In 6 that grew an oxide or a nitride, it grew no metal, but nothing else either. For 7 precursors, its temperatures of decomposition were a mean 219 K from the published ones (42% of the absolute temperature; +162 K with its sign), or 120 K (23%; +40 K) if their carbon can become graphite, against 85 K for guessing their median. Many of the published ones are only upper bounds, and one is disputed. On the old cases, which are no test of the changes, it grew the metal in 19 of the 24 that did (RPBE in 4, and rev-vdW-DF2 in 2 if every adsorbate crowds every other), and wrongly in 3 of the 11 that didn't. It was off by 78 K (16%; +58 K) in 18 lowest reported temperatures of growth, against 47 K for guessing, and by 267 K (50%; +255 K) in 8 of decomposition, or 126 K (24%; +37 K) with graphite, against 86 K. Temperatures outside 50 to 650 °C count as those ends, and without graphite 9 of the 15 precursors didn't decompose below 650 °C. Most of the processes that grew the metal burn the ligands of Ru, Rh or Ir, and none confirms the model's growth from a chloride, or of a silicide or an aluminide. The model also missed our pass mark on published processes for Co, Cu, Ni, Pt, W and four nitrides, with no silicide or aluminide among them. They were listed beforehand, but the model was then changed after runs on closely related cycles, and a few weren't calculated. In rev-vdW-DF2 it grew the metal in 13 of 15 that did (7 if every adsorbate crowds every other, and 4 in RPBE), though two of those were only a Cu precursor's own decomposition. The count stayed at 13 until more of nitrogen's steps were added, which made it 14, but that came after these results had been seen, so the gain is no test. It grew the metal in just 2 of 12 more that had been set aside as poorer tests. It grew a conducting nitride in 2 of 10 that did, and only from 450 °C. Of 28 that gave an oxide, another nitride or nothing, it wrongly grew the conductor in 11 (4 with that crowding), and nothing in 14. With O₂ or O₃ as the only co-reactant, all 12 processes of Co, Cu, Ni and W really gave oxides, but it gave the metal in 7. It was off by a mean 122 K (23% of the absolute temperature; +89 K with its sign) in 11 lowest reported temperatures of growth, most of all on the nitrides, against 79 K for guessing their median. In 11 temperatures of decomposition, many only bounds and none on Cu or Ni, it was off by 264 K (51%; +264 K), or 135 K (26%; +84 K) with graphite, against 66 K. Those figures count as 650 °C the 2 that didn't grow below that, and the 7 that didn't decompose (1 with graphite)."], "members": [{"member": "Al₃Ti(110)", "note": "The precursor's carbon has no sink in the model's main runs, so any that stays shuts the face, and limits the growth by assumption. A lack of deposition by the precursor alone, or a window's upper end, is therefore no sign that it's stable. Only bare C atoms and chains become graphite, so any other fragments can jam the face, and delay that by over 100 K. Near or below the simulated amounts of C*, DFT's layers rebuild the face or react, so their saturation is unsure, and a real face may go on reacting.", "rev-vdW-DF2": 0.0, "r²SCAN+rVV10": 0.0, "optB88-vdW": 0.0, "RPBE": 0.0}, {"member": "γ-TiAl(110)", "note": "The precursor's carbon has no sink in the model's main runs, so any that stays shuts the face, and limits the growth by assumption. A lack of deposition by the precursor alone, or a window's upper end, is therefore no sign that it's stable. In the other limit, if its carbon can also become graphite with no barrier, which may be too easy, the precursor alone first goes on depositing at 325 °C in rev-vdW-DF2. Only bare C atoms and chains become graphite, so any other fragments can jam the face, and delay that by over 100 K. Near or below the simulated amounts of C*, DFT's layers rebuild the face or react, so their saturation is unsure, and a real face may go on reacting.", "rev-vdW-DF2": 0.0, "r²SCAN+rVV10": 0.0, "optB88-vdW": 0.0, "RPBE": 0.0}], "agreement": {"margin": 25.0, "all methods but RPBE": {"on_each_member's_sign": {"agree": 0, "disagree": 0, "too_close_to_tell": 2}, "on_each_pair's_order": {"agree": 0, "disagree": 0, "too_close_to_tell": 1}}, "all methods": {"on_each_member's_sign": {"agree": 0, "disagree": 0, "too_close_to_tell": 2}, "on_each_pair's_order": {"agree": 0, "disagree": 0, "too_close_to_tell": 1}}, "r²SCAN+rVV10 against rev-vdW-DF2": {"on_each_member's_sign": {"agree": 0, "disagree": 0, "too_close_to_tell": 2}, "on_each_pair's_order": {"agree": 0, "disagree": 0, "too_close_to_tell": 1}, "mean_difference": 0.0, "mean_absolute_difference_as_percent_of_the_mean_size": null, "mean_absolute_difference_in_changes_between_members_as_percent_of_their_mean_size": null}, "optB88-vdW against rev-vdW-DF2": {"on_each_member's_sign": {"agree": 0, "disagree": 0, "too_close_to_tell": 2}, "on_each_pair's_order": {"agree": 0, "disagree": 0, "too_close_to_tell": 1}, "mean_difference": 0.0, "mean_absolute_difference_as_percent_of_the_mean_size": null, "mean_absolute_difference_in_changes_between_members_as_percent_of_their_mean_size": null}, "RPBE against rev-vdW-DF2": {"on_each_member's_sign": {"agree": 0, "disagree": 0, "too_close_to_tell": 2}, "on_each_pair's_order": {"agree": 0, "disagree": 0, "too_close_to_tell": 1}, "mean_difference": 0.0, "mean_absolute_difference_as_percent_of_the_mean_size": null, "mean_absolute_difference_in_changes_between_members_as_percent_of_their_mean_size": null}}}]}